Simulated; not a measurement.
{"formula": "Tl2Mg(SeO3)2", "space_group": "R-3m", "property": "Bader charges", "method": {"name": "r²SCAN, with Bader's analysis of the density", "program": "our DFT code", "known_error": "In our tests on over 100 crystals, our DFT code's and VASP's mean charges of an element differed by 0.01 e in the median, and by about 0.3 e at most, in perchlorates, where our DFT code's match a calculation with all the electrons."}, "notes": ["A Bader charge is not an oxidation state: in a salt it's usually smaller, and in an alloy it also counts how the atoms share the space.", "Our own script averages the atoms' charges, and gives any maximum of the density on a bond between two like atoms of a non-metal or metalloid to those atoms.", "The values leave out spin–orbit coupling.", "The remaining notes are on the crystal's structure and ground state.", "The gap in r²SCAN is typically 20 to 30% too narrow, by our tests.", "With spin–orbit coupling a gap in r²SCAN is usually too narrow, so it needn't be nearer the real one than the gap without."], "structure": {"cell": {"a": 5.568, "c": 19.464}, "sites": [["Tl", "6c", 0, 0, 0.1959], ["Mg", "3a", 0, 0, 0], ["Se", "6c", 0, 0, 0.3646], ["O", "18h", 0.1602, 0.8398, 0.599]], "relaxed_in": "r²SCAN", "starting_structure": "a guess, made by putting other elements into another crystal's structure, and relaxing or resizing it with learned potentials"}, "values": {"mean_charges_e": {"Tl": 0.79, "Mg": 1.77, "Se": 1.99, "O": -1.22}, "mean_basin_volumes_Å3": {"Tl": 26.2, "Mg": 4.8, "Se": 13.4, "O": 15.0}}, "ground_state": {"method": "r²SCAN", "program": "our DFT code", "energy_above_hull_meV_per_atom": 0, "magnetic_order": "none"}, "run_times": {"this_property": ["Our DFT code, r²SCAN single point with Bader charges (11 atoms, 245 k-points): 15 s on 4 vCPUs (Intel Xeon)."]}}